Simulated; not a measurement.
{"formula": "PdAl4Si", "space_group": "I4_1/amd", "property": "orbital make-up of the electronic states", "method": {"name": "r²SCAN, with Löwdin's projections of the states", "program": "our DFT code", "known_error": "In our tests on 61 crystals, our DFT code and VASP agreed within 0.05 eV on a centre and 1 point on a share nine times in ten, but another choice of orbitals often changes a share by 10 to 60% of itself, and typically moves a centre by 0.1 eV, or by 0.3 for an early metal's d and 0.7 for a metal's p."}, "notes": ["Our DFT code projects the states on free atoms' orbitals, made orthogonal by Löwdin's method, and our own script averages over energy, so counts and shares are approximate.", "A shell's centre is the mean energy of the middle 80% of its filled states, over all its element's atoms, and its marks are the means around their 10% and 90% points. Its count includes its share of the bonds, so a formally empty shell has one too.", "Energies are from the Fermi level, and states are counted down to −12 eV, or −17 for Al 3p and Si 3p. A shell may have gaps between its marks, so its centre is a mean and needn't be a level. Weight in a distant band can pull a mark far out, and the centre too.", "Densities of states are of both spins, and are converged to about 5%, except beside narrow peaks and in dips. Those at the Fermi level are averaged over about 0.1 eV, so beside a steep edge they take in its tail.", "The rest of the states lies in shells that aren't named, such as most elements' outer s, or in no orbital, as between the atoms. Most metals' empty p shells aren't projected on, so their neighbours' counts and shares take in part of that weight."], "caution": "The crystal's structure or ground state is in some doubt; see the notes after the results.", "values": {"filled_shells": {"Pd 4d": {"electrons_per_atom": 9.3, "centre_eV": -4.88, "lower_mark_eV": -6.1, "upper_mark_eV": -3.5}, "Al 3p": {"electrons_per_atom": 2.0, "centre_eV": -4.22, "lower_mark_eV": -9.1, "upper_mark_eV": -1.0}, "Si 3p": {"electrons_per_atom": 3.2, "centre_eV": -4.3, "lower_mark_eV": -7.6, "upper_mark_eV": -1.4}}, "states_at_the_fermi_level_per_eV_per_atom": 0.26, "mean_states_per_eV_per_atom_in_ranges_from_the_fermi_level": {"−1.5 to 0 eV": 0.26, "−0.3 to 0 eV": 0.26, "0 to 0.3 eV": 0.22, "0 to 1.5 eV": 0.32}, "shares_at_the_fermi_level_percent": {"Al 3p": 43, "Si 3p": 13, "Pd 4d": 7, "the rest": 37}, "states_at_the_fermi_level_per_eV_per_atom_of_its_element": {"Pd 4d": 0.11, "Al 3p": 0.16, "Si 3p": 0.2}}, "structure": {"origin_choice": 2, "cell": {"a": 5.936, "c": 11.829}, "sites": [["Pd", "4a", 0, 0.75, 0.125], ["Al", "16f", 0.2397, 0, 0], ["Si", "4b", 0, 0.25, 0.375]], "relaxed_in": "r²SCAN", "starting_structure": "a guess, made by putting other elements into another crystal's structure, and relaxing or resizing it with learned potentials"}, "ground_state": {"method": "r²SCAN", "program": "our DFT code", "energy_above_hull_meV_per_atom": 4, "magnetic_order": "none"}, "notes_on_the_results": {"notes": ["Within 1.5 eV of the Fermi level the density of states, per eV and atom and averaged over about 0.1 eV, is highest (0.47) at +1.05 eV. Within 1.5 eV of the Fermi level it is lowest (0.21) at +0.20 eV.", "The remaining notes are on the crystal's structure and ground state.", "Learned potentials relaxed some other structures of this formula and put them higher, and DFT didn't calculate them, so one may still be lower."]}, "run_times": {"this_property": ["Our DFT code, r²SCAN single point with density of states (12 atoms, 7×7×7 k-mesh, 13×13×13 k-mesh for the density of states): 17 s on 16 vCPUs (AMD EPYC)."]}}